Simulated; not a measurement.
{"formula": "Mg2CuN", "space_group": "Cmcm", "property": "plasma frequency and Fermi velocity", "method": {"name": "r²SCAN", "program": "The DFT code and BoltzTraP2 26.3.1", "known_error": "In our tests on 28 metals, its plasma frequencies missed the measured ones by 13% in the median and were mostly too high, most of all in the magnets Fe and FeSn, at 1.7 and 2.6 times the measured."}, "notes": ["BoltzTraP2 interpolated the bands from 16254 irreducible k-points. The sums over the Fermi surface are at 300 K, without spin–orbit coupling. The plasma frequency is Drude's, unscreened. All electrons are taken to have one mean free path λ, which isn't calculated. Correlations that make electrons heavier are left out."], "values": {"plasma_frequency_eV": 4.1, "rms_fermi_velocity_1e5_m_per_s": 6.56, "resistivity_times_mean_free_path_1e-16_ohm_m2": 21.5, "lowest_plasma_frequency_eV": 1.61, "highest_plasma_frequency_eV": 5.62, "resistivity_times_mean_free_path_along_best_axis_1e-16_ohm_m2": 12.7, "resistivity_times_mean_free_path_along_worst_axis_1e-16_ohm_m2": 84.2}, "structure": {"cell": {"a": 3.148, "b": 16.366, "c": 4.182}, "sites": [["Mg", "4c", 0, 0.1072, 0.25], ["Mg", "4c", 0, 0.2803, 0.25], ["Cu", "4c", 0, 0.4662, 0.25], ["N", "4c", 0, 0.6925, 0.25]], "relaxed_in": "r²SCAN", "starting_structure": "a guess, made by putting other elements into a known structure and scaling its cell"}, "ground_state": {"method": "r²SCAN", "program": "dft", "energy_above_hull_meV_per_atom": 214, "magnetic_order": "none"}, "notes_on_the_results": {"notes": ["The plasma frequency is 5.62 eV along a, 4.04 along c and 1.61 along b, with a root mean square of 4.10. On their own k-mesh, these sums have 0.20 states per eV and atom at the Fermi level.", "The resistivity times λ is 12.7 × 10⁻¹⁶ Ω m² along a, 20.4 along c and 84.2 along b, with a harmonic mean of 21.5."]}, "run_times": {"this_property": ["r²SCAN single point with band energies (8 atoms, 450 k-points, bands at 125 k-points): 16 s on 4 vCPUs (AMD EPYC).", "r²SCAN single point with band energies, 22 runs (8 atoms, 450 k-points): from 7 s (bands at 330 k-points) to 21 s (bands at 1,806 k-points) on 16 vCPUs (AMD EPYC), summing to 5.4 min.", "BoltzTraP2, band interpolation and Boltzmann transport, 4 runs (8 atoms, 4 bands): from 6 s (125 irreducible k-points) to 31 s (2,189 irreducible k-points) on 4 vCPUs (AMD EPYC), summing to 53 s.", "BoltzTraP2, band interpolation and Boltzmann transport, 2 runs (8 atoms, 4 bands): 1.9 min (5,955 irreducible k-points) and 22 min (16,254 irreducible k-points) on 32 vCPUs (AMD EPYC).", "Together these used 14 vCPU-hours."]}}